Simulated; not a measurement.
{"property": "local vibrational modes of a defect", "host": "monoclinic HfO₂", "formula": "HfO2", "defect": "Sn on a site of Hf paired with an interstitial N", "symbol": "Sn_Hf–N_i", "charge": "+3", "space_group_of_the_host": "P2_1/c", "series": ["Local modes of an interstitial N paired with another defect, in monoclinic HfO₂", "Local modes of Sn_Hf–N_i in monoclinic HfO₂, by charge", "Local modes of Sn_Hf–N_i(+3) across hosts"], "method": "Every value is calculated by DFT, and not measured, in the plane-wave PAW program VASP 6.6.1, and is in the meta-GGA r²SCAN unless it's under another method's name. The cell has 144 sites, on the lattice of r²SCAN in our DFT code, with one mean-value k-point, a cutoff of 500 eV and the PAW files Hf_sv_GW, N_GW_new, O_GW_new and Sn_d. Its charge has a uniform background, and its forces no correction for that. Each run began with a rough one in PBEsol, from neutral atoms, whose mismatch in charge can set off a BRMIX warning there. The form and spin that it starts from were the lowest at this charge in HSE06, in a search of many sites, shapes and spins in our DFT code, on an earlier build, in which this charge is stable for some Fermi levels. That leaves out states whose carrier spreads into the host's bands. Such a search misses a lower form in about 4% of cases. r²SCAN relaxed that start, and moved the light atom (N#1) by ±0.02 Å along three axes. The other force constants began as the perfect supercell's in r²SCAN, with guessed springs for new bonds. Those that a local mode needs were then calculated, by further moves along it, until at least 95% of it lay along calculated moves. That analysis is by our own code. To compare methods, r²SCAN, the screened hybrid HSE06 and the GGAs PBEsol and RPBE were each set to relax the defect in a cell of 96 sites with one k-point, and to move it there along the highest of those modes, up to three (only the highest of a degenerate set), allowing for a small change in their shape. All keep that one lattice. Each method's own would change its values. There is no dispersion term, spin–orbit coupling, temperature or zero-point expansion of the lattice.", "lab_check": "For modes of heavier atoms, r²SCAN passed a check against 45 measured lines in semiconductors, with none in an oxide. It found no mode for one. Its harmonic values of the rest were 2.0% off on average and 9% at worst, and its changes between defects in one host were 8% off, with the right sign in 269 of the 270 that were over 3%. HSE06 was about 2% off, and PBEsol and RPBE 3 to 4% too low. Over both H and heavier atoms, 45 isotope shifts were 4.6% off. Most of the measured lines were read in abstracts, reviews and tables, and no mode in a gap of the host's bands was among them.", "known_error": "Most defects' modes in such crystals differ by under 3% between this cell and a smaller one. But among those for which the smaller was given up, as here, they differed by up to 15%, and no cell larger than this one was tried. Harder PAW files at 950 eV changed 115 defects' modes by 0.5% on average and 7% at most. Moving every atom changed three defects' by at most 0.2%. A mode near a band's edge can count as local in one cell and not in another, and one can be missed if it's weakly localised, above all in a gap, or if it lies mostly on a displaced neighbour. Under 1,000 cm⁻¹ HSE06's values, which come from its forces, are now and then rough. ", "definitions": "A local mode here lies outside the perfect crystal's phonon bands (over 1% above their top, or in a gap and 2.5% clear of them), and has at least 30% of its kinetic energy on the light atoms and their neighbours. The defect's other atoms may have modes of their own, which are given apart, and only where they were calculated and lie over 2% above the bands. The point group is that of the atoms within about 3 Å of the defect, to 0.05 Å. Modes that it makes degenerate are given as one, at their mean, since the cell's shape and its k-points can split them, and can lower the point group too. Wavenumbers are harmonic unless they're called anharmonic, and are for each element's commonest isotope. Whether a mode shows in infrared absorption or Raman scattering isn't calculated. A light atom's force constants and own wavenumbers are with every other atom held, along its three principal axes, and aren't lines of a spectrum. Its quartiles are those of the wavenumbers among which its kinetic energy along that axis is shared once all atoms move. Inside the host's bands these are rough, since they rest mostly on the perfect crystal's force constants, and are no sharp lines. A small v is a vacancy.", "notes": ["In the search r²SCAN preferred a somewhat different structure, so in r²SCAN this one may be metastable.", "A smaller cell, of 96 sites, was tried first and given up. A light atom's bond came out 2.8% off the search's."], "structure_in_r²SCAN": {"shape": "One N lies between the sites, with 3 O at 1.39 to 1.43 Å, 1 Sn at 2.29 Å and 2 Hf at 2.80 to 2.85 Å. One Sn lies between the sites, with 6 O at 1.97 to 2.30 Å and 1 N at 2.29 Å. A 7-fold site of Hf is empty, 1.03 Å from the N and 1.29 Å from the Sn. Those two atoms are 2.29 Å apart.", "point_group": "C1", "atoms_Å": {"N#1": "0.000 0.000 0.000", "O#2": "-0.862 0.423 -1.002", "O#3": "1.065 0.941 -0.100", "O#4": "0.582 -1.263 -0.342", "Sn#5": "-1.088 -0.211 2.009", "Hf#6": "2.417 -0.455 -1.348", "Hf#7": "0.103 2.245 -1.755"}, "largest_force_left_eV/Å": 0.008}, "electrons_in_r²SCAN": {"net_spin_μB": 0, "least_gap_within_one_spin_at_the_k_point_eV": 4.35, "energies_of_other_net_spins_above_it_unrelaxed_with_96_sites_and_one_k_point_eV": {"2 μB": 4.53}}, "top_of_the_host's_phonon_bands_in_r²SCAN": "820 cm⁻¹, from the force constants of a perfect cell of 144 sites. Those lack the long-range field of the longest longitudinal optical waves, which may lie higher, or in a gap. Without that field a gap among the optical bands can also close, and a mode in it then isn't listed.", "local_modes": [{"r²SCAN_wavenumber_cm⁻¹": 1036, "degeneracy": 1, "lies": "26% above the host's phonon bands", "shares_of_its_kinetic_energy": {"N#1": 0.72, "O#2": 0.12, "O#4": 0.08, "O#3": 0.07}, "moves_for_a_longest_of_1": {"N#1": "0.36 0.12 -0.92", "O#2": "0.09 -0.12 0.36", "O#3": "-0.20 -0.14 0.17", "O#4": "-0.14 0.17 0.21"}, "changes_of_bonds_with_those_moves": {"N#1–O#2": -0.83, "N#1–O#3": -0.67, "N#1–O#4": -0.52, "N#1–Sn#5": 1.01, "N#1–Hf#6": -0.74, "N#1–Hf#7": -0.68}, "isotopes_in_r²SCAN": [{"change": "¹⁵N in place of ¹⁴N at N#1", "wavenumber_cm⁻¹": 1011, "shift_cm⁻¹": -25.0}], "by_method_with_96_sites_and_one_k_point_cm⁻¹": {"r²SCAN": 1038, "HSE06": 1102, "PBEsol": 1018, "RPBE": 1009}, "methods'_range_as_%_of_their_mean": 8.9}, {"r²SCAN_wavenumber_cm⁻¹": 868, "degeneracy": 1, "lies": "6% above the host's phonon bands, but so near them that the longest longitudinal optical waves, which the cell lacks, may reach it", "shares_of_its_kinetic_energy": {"N#1": 0.55, "O#2": 0.2, "O#4": 0.05, "O#3": 0.04}, "moves_for_a_longest_of_1": {"N#1": "0.93 0.24 0.28", "O#2": "-0.46 -0.10 -0.33", "O#3": "-0.22 -0.02 0.11", "O#4": "-0.21 -0.17 -0.08"}, "changes_of_bonds_with_those_moves": {"N#1–O#2": 1.2, "N#1–O#3": -1.02, "N#1–Sn#5": 0.22, "N#1–Hf#6": -0.64}, "isotopes_in_r²SCAN": [{"change": "¹⁵N in place of ¹⁴N at N#1", "wavenumber_cm⁻¹": 853, "shift_cm⁻¹": -14.9}, {"change": "¹⁸O in place of ¹⁶O at O#2", "wavenumber_cm⁻¹": 859, "shift_cm⁻¹": -9.0}], "by_method_with_96_sites_and_one_k_point_cm⁻¹": {"r²SCAN": 870, "HSE06": 974, "PBEsol": 862, "RPBE": 845}, "methods'_range_as_%_of_their_mean": 14.5}], "light_atoms_in_r²SCAN": [{"atom": "N#1", "neighbours_Å": {"O#2": 1.388, "O#3": 1.425, "O#4": 1.432, "Sn#5": 2.295, "Hf#6": 2.805, "Hf#7": 2.851}, "principal_axes": [{"axis": "-0.44 -0.12 0.89", "force_constant_eV/Å²": 43.7, "own_wavenumber_cm⁻¹": 921, "quartiles_cm⁻¹": [760, 1040, 1040]}, {"axis": "-0.87 -0.17 -0.45", "force_constant_eV/Å²": 27.6, "own_wavenumber_cm⁻¹": 732, "quartiles_cm⁻¹": [450, 870, 870]}, {"axis": "-0.21 0.98 0.03", "force_constant_eV/Å²": 23.2, "own_wavenumber_cm⁻¹": 671, "quartiles_cm⁻¹": [490, 730, 810]}]}], "bonds_by_method_with_96_sites_and_one_k_point_Å": {"mean from N#1 to O#2, O#3 and O#4": {"r²SCAN": 1.416, "HSE06": 1.39, "PBEsol": 1.413, "RPBE": 1.425}}, "host_crystal": {"primitive_cell_Å": ["5.1136 0.0000 -0.0068", "0.0000 5.1816 0.0000", "-0.8647 0.0000 5.2237"], "supercell_matrices": {"144 sites": [[-1, 2, -1], [1, 2, 1], [2, -1, -1]], "96 sites": [[0, 0, -2], [2, 0, 1], [-1, -2, 0]]}}, "run_times": ["r²SCAN relaxation, force constants and local modes, in VASP, in the small cell (97 atoms): 5,145 s on 16 vCPUs (Intel Xeon).", "r²SCAN relaxation, force constants and local modes, in VASP, in the main cell (145 atoms): 5,794 s on 32 vCPUs (AMD EPYC).", "r²SCAN relaxation and displacements, in VASP, in the small cell (97 atoms): 3,845 s on 16 vCPUs (AMD EPYC).", "HSE06 relaxation and displacements, in VASP, in the small cell (97 atoms): 11,280 s on 32 vCPUs (AMD EPYC).", "PBEsol relaxation and displacements, in VASP, in the small cell (97 atoms): 932 s on 16 vCPUs (Intel Xeon).", "RPBE relaxation and displacements, in VASP, in the small cell (97 atoms): 2,480 s on 16 vCPUs (AMD EPYC).", "r²SCAN single point at another spin, in VASP, in the small cell (97 atoms): 239 s on 32 vCPUs (Intel Xeon)."]}